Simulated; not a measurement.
{"series": "Solutes and the host's own atoms diffusing along the coincidence interface of Mo(110) with Ta-terminated WC-type TaN(0001)", "what_changes": "the moving element", "about": "These values are gathered from the members' own records, and the series may have further members that aren't given here. A pair of members is compared in the methods that have both. The methods disagree on it if two put it in opposite orders, each by more than any stated margin, and it's otherwise too close to tell if one is within that margin. Signs are counted likewise. A percentage is null where the mean size is within the margin. Agreement between methods doesn't show that they're right.", "quantities": [{"quantity": "activation energy in the easiest direction, in eV", "methods_and_checks": [{"for": ["H", "B", "C", "N", "O", "F", "Mg", "Al", "Si", "P", "S", "Cl", "Ti", "Ni", "Cu", "Nb", "Mo's own atoms", "Ru", "Sn", "Ta", "W", "Re"], "about": "r²SCAN forms and saddles in the DFT code, from a learned potential's search, with the other methods as single points on those structures, scaled to their own lattices. They're at 0 K, with one defect in a small periodic cell. Each activation energy counts from the lowest state in its own cell, so an interface that binds the mover can have a higher one than the crystal and still carry more. H, B, C, N and O were made to travel only as interstitials. Guests weren't tried inside the liner or cap. This sort missed its lab check, of activation energies along wires' interfaces. Differences between liners or caps were off by 0.39 eV, or 128% of their measured size. Real liners and caps are often amorphous, and ours are crystals."}, {"for": ["Mn", "Co"], "about": "r²SCAN forms and saddles in the DFT code, from a learned potential's search, with the other methods as single points on those structures, scaled to their own lattices. They're at 0 K, with one defect in a small periodic cell. Each activation energy counts from the lowest state in its own cell, so an interface that binds the mover can have a higher one than the crystal and still carry more. H, B, C, N and O were made to travel only as interstitials. Guests weren't tried inside the liner or cap. This sort missed its lab check, of activation energies along wires' interfaces. Differences between liners or caps were off by 0.39 eV, or 128% of their measured size. Real liners and caps are often amorphous, and ours are crystals."}], "members": [{"member": "H", "r²SCAN": 0.71, "PBEsol": 0.76, "RPBE": 0.67}, {"member": "B", "r²SCAN": 2.6, "PBEsol": 2.5, "RPBE": 2.43}, {"member": "C", "r²SCAN": 2.93, "PBEsol": 2.93, "RPBE": 2.77}, {"member": "N", "r²SCAN": 2.52, "PBEsol": 2.47, "RPBE": 2.28}, {"member": "O", "r²SCAN": 1.76, "PBEsol": 1.74, "RPBE": 1.54}, {"member": "F", "r²SCAN": 1.54, "PBEsol": 1.46, "RPBE": 1.37}, {"member": "Mg", "r²SCAN": 4.45, "PBEsol": 4.39, "RPBE": 4.11}, {"member": "Al", "r²SCAN": 4.38, "PBEsol": 4.23, "RPBE": 3.95}, {"member": "Si", "r²SCAN": 4.17, "PBEsol": 4.0, "RPBE": 3.75}, {"member": "P", "r²SCAN": 3.89, "PBEsol": 3.76, "RPBE": 3.47}, {"member": "S", "r²SCAN": 3.02, "PBEsol": 3.17, "RPBE": 2.9}, {"member": "Cl", "r²SCAN": 3.06, "PBEsol": 2.97, "RPBE": 2.82}, {"member": "Ti", "r²SCAN": 4.5, "PBEsol": 4.39, "RPBE": 4.07}, {"member": "Mn", "r²SCAN": 4.27, "PBEsol": 4.11, "RPBE": 3.84}, {"member": "Co", "r²SCAN": 4.19, "PBEsol": 3.95, "RPBE": 3.72}, {"member": "Ni", "r²SCAN": 4.13, "PBEsol": 3.95, "RPBE": 3.71}, {"member": "Cu", "r²SCAN": 4.16, "PBEsol": 4.08, "RPBE": 3.8}, {"member": "Nb", "r²SCAN": 4.42, "PBEsol": 4.31, "RPBE": 4.03}, {"member": "Mo's own atoms", "note": "For the Mo interstitial, at the interface: the host can rebuild around it into a structure that is 2.12 eV lower in r²SCAN, at the relaxations' settings. That was set aside, so its forms here are only metastable, and a route through rebuilt ones might have a lower top.", "r²SCAN": 4.01, "PBEsol": 3.86, "RPBE": 3.61}, {"member": "Ru", "r²SCAN": 4.17, "PBEsol": 4.03, "RPBE": 3.76}, {"member": "Sn", "r²SCAN": 4.24, "PBEsol": 4.14, "RPBE": 3.88}, {"member": "Ta", "r²SCAN": 4.61, "PBEsol": 4.46, "RPBE": 4.17}, {"member": "W", "r²SCAN": 4.4, "PBEsol": 4.29, "RPBE": 4.0}, {"member": "Re", "r²SCAN": 4.31, "PBEsol": 4.17, "RPBE": 3.89}], "agreement": {"margin": 0.05, "PBEsol against r²SCAN": {"on_each_member's_sign": {"agree": 24, "disagree": 0}, "on_each_pair's_order": {"agree": 252, "disagree": 0, "too_close_to_tell": 24}, "mean_difference": -0.0967, "mean_absolute_difference_as_percent_of_the_mean_size": 3.1, "mean_absolute_difference_in_changes_between_members_as_percent_of_their_mean_size": 7.7}, "RPBE against r²SCAN": {"on_each_member's_sign": {"agree": 24, "disagree": 0}, "on_each_pair's_order": {"agree": 252, "disagree": 0, "too_close_to_tell": 24}, "mean_difference": -0.329, "mean_absolute_difference_as_percent_of_the_mean_size": 9.1, "mean_absolute_difference_in_changes_between_members_as_percent_of_their_mean_size": 12.0}}}, {"quantity": "segregation energy of the lowest state, in eV (negative where it's bound)", "methods_and_checks": [{"for": ["H", "B", "C", "N", "O", "F", "Mg", "Al", "Si", "P", "S", "Cl", "Ti", "Ni", "Cu", "Nb", "Ru", "Sn", "Ta", "W", "Re"], "about": "r²SCAN forms and saddles in the DFT code, from a learned potential's search, with the other methods as single points on those structures, scaled to their own lattices. They're at 0 K, with one defect in a small periodic cell. Each activation energy counts from the lowest state in its own cell, so an interface that binds the mover can have a higher one than the crystal and still carry more. H, B, C, N and O were made to travel only as interstitials. Guests weren't tried inside the liner or cap. This sort missed its lab check, of activation energies along wires' interfaces. Differences between liners or caps were off by 0.39 eV, or 128% of their measured size. Real liners and caps are often amorphous, and ours are crystals."}, {"for": ["Mn"], "about": "r²SCAN forms and saddles in the DFT code, from a learned potential's search, with the other methods as single points on those structures, scaled to their own lattices. They're at 0 K, with one defect in a small periodic cell. Each activation energy counts from the lowest state in its own cell, so an interface that binds the mover can have a higher one than the crystal and still carry more. H, B, C, N and O were made to travel only as interstitials. Guests weren't tried inside the liner or cap. This sort missed its lab check, of activation energies along wires' interfaces. Differences between liners or caps were off by 0.39 eV, or 128% of their measured size. Real liners and caps are often amorphous, and ours are crystals."}], "members": [{"member": "H", "r²SCAN": -0.83, "PBEsol": -0.85, "RPBE": -0.76}, {"member": "B", "r²SCAN": -2.0, "PBEsol": -1.9, "RPBE": -1.8}, {"member": "C", "r²SCAN": -2.22, "PBEsol": -2.12, "RPBE": -1.99}, {"member": "N", "r²SCAN": -2.38, "PBEsol": -2.28, "RPBE": -2.13}, {"member": "O", "note": "For O as an interstitial, in the perfect crystal: its path is nearly flat, and in r²SCAN, PBEsol and RPBE the point that the search took for its top lies under its lowest form, so the energies count from that point, and the barrier is the size of their difference.", "r²SCAN": -2.6, "PBEsol": -2.36, "RPBE": -2.23}, {"member": "F", "r²SCAN": -1.91, "PBEsol": -1.63, "RPBE": -1.47}, {"member": "Mg", "r²SCAN": -0.08, "PBEsol": -0.02, "RPBE": -0.04}, {"member": "Al", "r²SCAN": -0.19, "PBEsol": -0.14, "RPBE": -0.15}, {"member": "Si", "r²SCAN": -0.39, "PBEsol": -0.35, "RPBE": -0.36}, {"member": "P", "r²SCAN": -0.64, "PBEsol": -0.59, "RPBE": -0.58}, {"member": "S", "r²SCAN": -0.79, "PBEsol": -0.67, "RPBE": -0.67}, {"member": "Cl", "r²SCAN": -0.66, "PBEsol": -0.4, "RPBE": -0.43}, {"member": "Ti", "r²SCAN": 0.12, "PBEsol": 0.11, "RPBE": 0.11}, {"member": "Mn", "r²SCAN": -0.13, "PBEsol": -0.21, "RPBE": -0.17}, {"member": "Ni", "r²SCAN": -0.52, "PBEsol": -0.49, "RPBE": -0.47}, {"member": "Cu", "r²SCAN": -0.36, "PBEsol": -0.35, "RPBE": -0.33}, {"member": "Nb", "r²SCAN": 0.04, "PBEsol": 0.03, "RPBE": 0.04}, {"member": "Ru", "r²SCAN": -0.6, "PBEsol": -0.58, "RPBE": -0.57}, {"member": "Sn", "r²SCAN": -0.46, "PBEsol": -0.43, "RPBE": -0.4}, {"member": "Ta", "r²SCAN": 0.04, "PBEsol": 0.04, "RPBE": 0.04}, {"member": "W", "r²SCAN": -0.01, "PBEsol": -0.01, "RPBE": -0.01}, {"member": "Re", "r²SCAN": -0.28, "PBEsol": -0.28, "RPBE": -0.27}], "agreement": {"margin": 0.05, "PBEsol against r²SCAN": {"on_each_member's_sign": {"agree": 18, "disagree": 0, "too_close_to_tell": 4}, "on_each_pair's_order": {"agree": 215, "disagree": 3, "too_close_to_tell": 13}, "mean_difference": 0.0623, "mean_absolute_difference_as_percent_of_the_mean_size": 9.3, "mean_absolute_difference_in_changes_between_members_as_percent_of_their_mean_size": 10.8}, "RPBE against r²SCAN": {"on_each_member's_sign": {"agree": 18, "disagree": 0, "too_close_to_tell": 4}, "on_each_pair's_order": {"agree": 217, "disagree": 1, "too_close_to_tell": 13}, "mean_difference": 0.1, "mean_absolute_difference_as_percent_of_the_mean_size": 13.4, "mean_absolute_difference_in_changes_between_members_as_percent_of_their_mean_size": 14.7}}}, {"quantity": "activation energy in the easiest direction less the perfect crystal's, in eV", "methods_and_checks": [{"for": ["H", "B", "C", "N", "O", "F", "Mg", "Al", "Si", "P", "S", "Cl", "Ti", "Ni", "Cu", "Nb", "Mo's own atoms", "Ru", "Sn", "Ta", "W", "Re"], "about": "r²SCAN forms and saddles in the DFT code, from a learned potential's search, with the other methods as single points on those structures, scaled to their own lattices. They're at 0 K, with one defect in a small periodic cell. Each activation energy counts from the lowest state in its own cell, so an interface that binds the mover can have a higher one than the crystal and still carry more. H, B, C, N and O were made to travel only as interstitials. Guests weren't tried inside the liner or cap. This sort missed its lab check, of activation energies along wires' interfaces. Differences between liners or caps were off by 0.39 eV, or 128% of their measured size. Real liners and caps are often amorphous, and ours are crystals."}, {"for": ["Mn"], "about": "r²SCAN forms and saddles in the DFT code, from a learned potential's search, with the other methods as single points on those structures, scaled to their own lattices. They're at 0 K, with one defect in a small periodic cell. Each activation energy counts from the lowest state in its own cell, so an interface that binds the mover can have a higher one than the crystal and still carry more. H, B, C, N and O were made to travel only as interstitials. Guests weren't tried inside the liner or cap. This sort missed its lab check, of activation energies along wires' interfaces. Differences between liners or caps were off by 0.39 eV, or 128% of their measured size. Real liners and caps are often amorphous, and ours are crystals."}], "members": [{"member": "H", "r²SCAN": 0.54, "PBEsol": 0.59, "RPBE": 0.51}, {"member": "B", "r²SCAN": 1.32, "PBEsol": 1.27, "RPBE": 1.23}, {"member": "C", "r²SCAN": 1.61, "PBEsol": 1.6, "RPBE": 1.53}, {"member": "N", "r²SCAN": 1.73, "PBEsol": 1.67, "RPBE": 1.59}, {"member": "O", "note": "For O as an interstitial, in the perfect crystal: its path is nearly flat, and in r²SCAN, PBEsol and RPBE the point that the search took for its top lies under its lowest form, so the energies count from that point, and the barrier is the size of their difference.", "r²SCAN": 1.74, "PBEsol": 1.66, "RPBE": 1.44}, {"member": "F", "r²SCAN": 0.97, "PBEsol": 0.81, "RPBE": 0.66}, {"member": "Mg", "r²SCAN": 0.14, "PBEsol": 0.24, "RPBE": 0.25}, {"member": "Al", "r²SCAN": -0.07, "PBEsol": -0.04, "RPBE": -0.04}, {"member": "Si", "r²SCAN": -0.07, "PBEsol": -0.08, "RPBE": -0.04}, {"member": "P", "r²SCAN": -0.15, "PBEsol": -0.15, "RPBE": -0.15}, {"member": "S", "r²SCAN": 0.13, "PBEsol": 0.06, "RPBE": 0.16}, {"member": "Cl", "r²SCAN": -0.01, "PBEsol": -0.2, "RPBE": -0.18}, {"member": "Ti", "r²SCAN": -0.06, "PBEsol": 0.01, "RPBE": -0.02}, {"member": "Mn", "r²SCAN": -0.09, "PBEsol": 0.09, "RPBE": 0.01}, {"member": "Ni", "r²SCAN": 0.08, "PBEsol": 0.08, "RPBE": 0.09}, {"member": "Cu", "r²SCAN": -0.08, "PBEsol": 0.03, "RPBE": 0.0}, {"member": "Nb", "r²SCAN": -0.02, "PBEsol": 0.05, "RPBE": 0.04}, {"member": "Mo's own atoms", "note": "For the Mo interstitial, at the interface: the host can rebuild around it into a structure that is 2.12 eV lower in r²SCAN, at the relaxations' settings. That was set aside, so its forms here are only metastable, and a route through rebuilt ones might have a lower top.", "r²SCAN": -0.4, "PBEsol": -0.37, "RPBE": -0.35}, {"member": "Ru", "r²SCAN": 0.24, "PBEsol": 0.27, "RPBE": 0.26}, {"member": "Sn", "r²SCAN": 0.09, "PBEsol": 0.15, "RPBE": 0.16}, {"member": "Ta", "r²SCAN": 0.12, "PBEsol": 0.16, "RPBE": 0.14}, {"member": "W", "r²SCAN": -0.31, "PBEsol": -0.19, "RPBE": -0.21}, {"member": "Re", "r²SCAN": -0.27, "PBEsol": -0.14, "RPBE": -0.16}], "agreement": {"margin": 0.05, "PBEsol against r²SCAN": {"on_each_member's_sign": {"agree": 17, "disagree": 1, "too_close_to_tell": 5}, "on_each_pair's_order": {"agree": 208, "disagree": 5, "too_close_to_tell": 40}, "mean_difference": 0.017, "mean_absolute_difference_as_percent_of_the_mean_size": 16.1, "mean_absolute_difference_in_changes_between_members_as_percent_of_their_mean_size": 14.9}, "RPBE against r²SCAN": {"on_each_member's_sign": {"agree": 16, "disagree": 0, "too_close_to_tell": 7}, "on_each_pair's_order": {"agree": 214, "disagree": 5, "too_close_to_tell": 34}, "mean_difference": -0.0113, "mean_absolute_difference_as_percent_of_the_mean_size": 19.3, "mean_absolute_difference_in_changes_between_members_as_percent_of_their_mean_size": 18.3}}}, {"quantity": "activation energy of that mover's dilute flux in the easiest direction less the perfect crystal's, in eV (with the segregation energy counted)", "methods_and_checks": [{"for": ["H", "B", "C", "N", "O", "F", "Mg", "Al", "Si", "P", "S", "Cl", "Ti", "Ni", "Cu", "Nb", "Ru", "Sn", "Ta", "W", "Re"], "about": "r²SCAN forms and saddles in the DFT code, from a learned potential's search, with the other methods as single points on those structures, scaled to their own lattices. They're at 0 K, with one defect in a small periodic cell. Each activation energy counts from the lowest state in its own cell, so an interface that binds the mover can have a higher one than the crystal and still carry more. H, B, C, N and O were made to travel only as interstitials. Guests weren't tried inside the liner or cap. This sort missed its lab check, of activation energies along wires' interfaces. Differences between liners or caps were off by 0.39 eV, or 128% of their measured size. Real liners and caps are often amorphous, and ours are crystals."}, {"for": ["Mn"], "about": "r²SCAN forms and saddles in the DFT code, from a learned potential's search, with the other methods as single points on those structures, scaled to their own lattices. They're at 0 K, with one defect in a small periodic cell. Each activation energy counts from the lowest state in its own cell, so an interface that binds the mover can have a higher one than the crystal and still carry more. H, B, C, N and O were made to travel only as interstitials. Guests weren't tried inside the liner or cap. This sort missed its lab check, of activation energies along wires' interfaces. Differences between liners or caps were off by 0.39 eV, or 128% of their measured size. Real liners and caps are often amorphous, and ours are crystals."}], "members": [{"member": "H", "r²SCAN": -0.29, "PBEsol": -0.26, "RPBE": -0.25}, {"member": "B", "r²SCAN": -0.68, "PBEsol": -0.63, "RPBE": -0.57}, {"member": "C", "r²SCAN": -0.6, "PBEsol": -0.53, "RPBE": -0.47}, {"member": "N", "r²SCAN": -0.65, "PBEsol": -0.61, "RPBE": -0.53}, {"member": "O", "note": "For O as an interstitial, in the perfect crystal: its path is nearly flat, and in r²SCAN, PBEsol and RPBE the point that the search took for its top lies under its lowest form, so the energies count from that point, and the barrier is the size of their difference.", "r²SCAN": -0.87, "PBEsol": -0.7, "RPBE": -0.79}, {"member": "F", "r²SCAN": -0.95, "PBEsol": -0.82, "RPBE": -0.81}, {"member": "Mg", "r²SCAN": 0.05, "PBEsol": 0.22, "RPBE": 0.21}, {"member": "Al", "r²SCAN": -0.25, "PBEsol": -0.18, "RPBE": -0.18}, {"member": "Si", "r²SCAN": -0.46, "PBEsol": -0.43, "RPBE": -0.4}, {"member": "P", "r²SCAN": -0.78, "PBEsol": -0.74, "RPBE": -0.73}, {"member": "S", "r²SCAN": -0.67, "PBEsol": -0.61, "RPBE": -0.51}, {"member": "Cl", "r²SCAN": -0.68, "PBEsol": -0.6, "RPBE": -0.61}, {"member": "Ti", "r²SCAN": 0.06, "PBEsol": 0.12, "RPBE": 0.08}, {"member": "Mn", "r²SCAN": -0.22, "PBEsol": -0.12, "RPBE": -0.16}, {"member": "Ni", "r²SCAN": -0.43, "PBEsol": -0.41, "RPBE": -0.39}, {"member": "Cu", "r²SCAN": -0.43, "PBEsol": -0.33, "RPBE": -0.33}, {"member": "Nb", "r²SCAN": 0.02, "PBEsol": 0.08, "RPBE": 0.08}, {"member": "Ru", "r²SCAN": -0.37, "PBEsol": -0.31, "RPBE": -0.31}, {"member": "Sn", "r²SCAN": -0.37, "PBEsol": -0.28, "RPBE": -0.24}, {"member": "Ta", "r²SCAN": 0.16, "PBEsol": 0.2, "RPBE": 0.18}, {"member": "W", "r²SCAN": -0.32, "PBEsol": -0.2, "RPBE": -0.23}, {"member": "Re", "r²SCAN": -0.55, "PBEsol": -0.42, "RPBE": -0.43}], "agreement": {"margin": 0.05, "PBEsol against r²SCAN": {"on_each_member's_sign": {"agree": 20, "disagree": 0, "too_close_to_tell": 2}, "on_each_pair's_order": {"agree": 202, "disagree": 0, "too_close_to_tell": 29}, "mean_difference": 0.0782, "mean_absolute_difference_as_percent_of_the_mean_size": 17.4, "mean_absolute_difference_in_changes_between_members_as_percent_of_their_mean_size": 13.8}, "RPBE against r²SCAN": {"on_each_member's_sign": {"agree": 20, "disagree": 0, "too_close_to_tell": 2}, "on_each_pair's_order": {"agree": 203, "disagree": 0, "too_close_to_tell": 28}, "mean_difference": 0.0859, "mean_absolute_difference_as_percent_of_the_mean_size": 19.2, "mean_absolute_difference_in_changes_between_members_as_percent_of_their_mean_size": 13.9}}}]}